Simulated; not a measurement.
{"formula": "La3(BO3)S3", "space_group": "P-1", "property": "phonon spectrum", "method": {"name": "harmonic phonons by finite displacements in r²SCAN", "program": "The DFT code for the forces and phonopy 4.13 for the interpolation, with our own scripts for the force constants and sums", "known_error": "In our tests of r²SCAN on insulators without moments, the highest optical frequency at Γ, without any longitudinal shift, was typically 1.3% from the measured one (91 crystals) and the entropy at 298 K 1.2% (62), with nine in ten within about 6 and 4%, but one soft polar mode was 30% too low."}, "notes": ["The force constants are from frozen waves at 8 distinct wavevectors, on a superlattice that is at least 8 Å across.", "The LO–TO splitting is from Born charges and ε∞ found by perturbation theory with r²SCAN.", "The optical frequencies at Γ are without the shift of the longitudinal modes.", "On a superlattice under 10 Å across the displacements may be off by 5% or more, since it has few of the long waves on which they rest.", "The sums over the modes are given whether or not the crystal survives to each temperature, and leave out anharmonicity and thermal expansion.", "An instability between the calculated wavevectors could be missed, as could a weak one to a uniform strain.", "The Debye temperature is that of a Debye spectrum with the same mean frequency, and can lie far from the usual one, which rests on the sound waves.", "The dispersion's lines are in the reciprocal axes of the conventional cell, and run from Γ up to the wave that doubles the primitive cell. A point with * is interpolated, which is least sure for the lowest branches, and can make a real mode imaginary. At ζ = 0 the longitudinal modes have their shift for that direction. On a superlattice under 10 Å across, a low mode with * can be off by half or more, as one was in our test of HfVGe.", "Wavevectors q are in the reciprocal axes of the conventional cell.", "The remaining notes are on the crystal's structure and ground state.", "The gap in r²SCAN is typically 20 to 30% too narrow, by our tests."], "structure": {"cell": {"a": 4.195, "b": 7.921, "c": 11.562, "alpha": 90.95, "beta": 91.5, "gamma": 90.68}, "sites": [["La", "2i", 0.2257, 0.2451, 0.0062], ["La", "2i", 0.2286, 0.6304, 0.6747], ["La", "2i", 0.268, 0.1387, 0.6471], ["B", "2i", 0.3913, 0.5578, 0.1508], ["O", "2i", 0.2653, 0.6209, 0.0496], ["O", "2i", 0.2832, 0.4056, 0.1918], ["O", "2i", 0.3349, 0.3671, 0.8019], ["S", "2i", 0.2323, 0.6289, 0.4161], ["S", "2i", 0.254, 0.9378, 0.8621], ["S", "2i", 0.2528, 0.1154, 0.3939]], "relaxed_in": "r²SCAN", "starting_structure": "a guess, made by putting other elements into another crystal's structure, and relaxing or resizing it with learned potentials"}, "values": {"has_imaginary_modes": false, "highest_frequency_cm-1": 1312, "optical_frequencies_at_gamma_cm-1": [63, 67, 70, 73, 81, 83, 85, 90, 97, 111, 113, 122, 134, 141, 161, 166, 166, 168, 179, 185, 185, 189, 191, 191, 199, 206, 210, 214, 221, 222, 228, 230, 237, 238, 242, 245, 249, 276, 280, 290, 294, 312, 323, 331, 353, 587, 588, 592, 600, 722, 729, 917, 918, 1216, 1223, 1271, 1274], "highest_longitudinal_frequency_at_gamma_cm-1": 1312, "frequencies_at_zone_boundary_cm-1": {"q = (0, 0, 1/2)": [38, 38, 41, 42, 71, 73, 77, 82, 82, 83, 86, 90, 100, 114, 120, 122, 155, 162, 163, 168, 169, 182, 183, 188, 191, 193, 196, 197, 209, 217, 218, 223, 224, 232, 235, 237, 242, 246, 254, 271, 279, 280, 292, 297, 322, 330, 348, 352, 587, 588, 596, 600, 727, 729, 917, 918, 1224, 1225, 1271, 1294], "q = (0, 1/2, 0)": [47, 49, 54, 60, 71, 76, 78, 80, 83, 94, 99, 105, 112, 115, 126, 131, 138, 143, 153, 158, 168, 175, 181, 187, 189, 194, 201, 203, 207, 219, 219, 222, 224, 224, 233, 240, 240, 248, 254, 274, 279, 285, 307, 312, 316, 327, 339, 341, 587, 591, 592, 599, 724, 728, 917, 918, 1218, 1225, 1268, 1302], "q = (0, 1/2, 1/2)": [50, 51, 61, 65, 67, 71, 72, 80, 82, 83, 98, 108, 121, 124, 126, 130, 133, 139, 153, 161, 166, 172, 181, 186, 192, 197, 201, 204, 207, 215, 219, 221, 224, 224, 232, 239, 247, 247, 257, 273, 281, 285, 302, 305, 323, 327, 339, 339, 587, 592, 594, 598, 724, 729, 917, 918, 1218, 1228, 1266, 1298], "q = (1/2, 1/2, 1/2)": [71, 78, 79, 87, 88, 90, 100, 102, 106, 108, 116, 121, 128, 131, 132, 143, 144, 144, 162, 169, 173, 174, 182, 186, 189, 190, 194, 202, 205, 208, 212, 217, 218, 227, 234, 236, 236, 249, 251, 255, 269, 271, 289, 292, 297, 305, 327, 330, 580, 590, 606, 609, 724, 733, 919, 921, 1236, 1246, 1254, 1256], "q = (1/2, 1/2, 0)": [72, 82, 84, 85, 87, 89, 99, 102, 104, 107, 116, 117, 126, 129, 136, 139, 148, 148, 163, 167, 170, 178, 180, 181, 189, 193, 194, 204, 207, 208, 215, 219, 219, 222, 231, 235, 235, 242, 259, 259, 268, 269, 288, 288, 301, 307, 327, 329, 580, 589, 606, 609, 724, 733, 919, 921, 1235, 1246, 1254, 1255], "q = (1/2, 0, 1/2)": [73, 78, 80, 84, 86, 87, 92, 95, 108, 109, 116, 119, 129, 131, 138, 139, 150, 150, 164, 172, 173, 179, 179, 186, 190, 195, 197, 207, 208, 210, 210, 211, 219, 225, 230, 232, 237, 244, 246, 257, 258, 273, 284, 298, 306, 307, 328, 331, 580, 590, 606, 606, 724, 734, 919, 921, 1234, 1248, 1254, 1256], "q = (1/2, 0, 0)": [76, 78, 85, 85, 87, 90, 91, 93, 100, 107, 114, 120, 128, 131, 136, 139, 154, 155, 166, 168, 169, 176, 179, 184, 195, 197, 203, 205, 208, 208, 212, 215, 218, 220, 227, 229, 237, 245, 252, 254, 260, 270, 287, 294, 308, 309, 328, 331, 580, 589, 606, 607, 725, 733, 919, 921, 1234, 1249, 1254, 1256]}, "dispersion_cm-1": {"(ζ, 0, 0)": {"ζ = 0": [0, 0, 0, 63, 67, 70, 73, 81, 84, 85, 90, 97, 111, 113, 122, 134, 141, 164, 166, 168, 170, 181, 185, 186, 190, 191, 199, 206, 210, 214, 221, 221, 227, 230, 231, 237, 238, 245, 249, 270, 276, 289, 290, 305, 323, 328, 348, 353, 587, 591, 592, 600, 726, 729, 917, 918, 1223, 1232, 1271, 1274], "ζ = 1/4*": [49, 53, 70, 73, 83, 84, 86, 93, 96, 100, 108, 108, 117, 120, 132, 146, 148, 154, 158, 163, 169, 179, 185, 187, 188, 191, 196, 200, 204, 212, 214, 220, 224, 226, 228, 232, 237, 246, 257, 263, 272, 276, 296, 300, 312, 316, 334, 345, 581, 590, 601, 604, 724, 733, 917, 921, 1227, 1241, 1261, 1264], "ζ = 1/2": [76, 78, 85, 85, 87, 90, 91, 93, 100, 107, 114, 120, 128, 131, 136, 139, 154, 155, 166, 168, 169, 176, 179, 184, 195, 197, 203, 205, 208, 208, 212, 215, 218, 220, 227, 229, 237, 245, 252, 254, 260, 270, 287, 294, 308, 309, 328, 331, 580, 589, 606, 607, 725, 733, 919, 921, 1234, 1249, 1254, 1256]}, "(0, ζ, 0)": {"ζ = 0": [0, 0, 0, 64, 67, 70, 73, 81, 83, 85, 90, 98, 111, 117, 122, 134, 142, 163, 166, 168, 169, 184, 185, 186, 190, 191, 195, 199, 210, 214, 220, 221, 227, 230, 237, 238, 240, 243, 249, 276, 280, 290, 294, 312, 322, 323, 337, 353, 587, 590, 592, 600, 724, 729, 917, 918, 1220, 1223, 1271, 1297], "ζ = 1/4*": [28, 29, 53, 63, 71, 71, 77, 81, 84, 85, 86, 95, 112, 120, 128, 131, 141, 155, 159, 164, 168, 178, 184, 186, 189, 194, 199, 200, 208, 216, 220, 222, 225, 228, 234, 238, 242, 246, 251, 275, 280, 286, 301, 312, 319, 326, 337, 348, 587, 590, 592, 600, 724, 729, 917, 918, 1218, 1224, 1269, 1299], "ζ = 1/2": [47, 49, 54, 60, 71, 76, 78, 80, 83, 94, 99, 105, 112, 115, 126, 131, 138, 143, 153, 158, 168, 175, 181, 187, 189, 194, 201, 203, 207, 219, 219, 222, 224, 224, 233, 240, 240, 248, 254, 274, 279, 285, 307, 312, 316, 327, 339, 341, 587, 591, 592, 599, 724, 728, 917, 918, 1218, 1225, 1268, 1302]}, "(0, 0, ζ)": {"ζ = 0": [0, 0, 0, 64, 67, 70, 73, 81, 84, 85, 90, 97, 111, 114, 122, 134, 141, 162, 166, 166, 168, 184, 185, 189, 191, 191, 193, 199, 210, 214, 220, 221, 227, 230, 237, 238, 240, 244, 249, 276, 280, 283, 290, 295, 323, 329, 348, 353, 587, 588, 596, 600, 727, 729, 917, 918, 1223, 1225, 1271, 1294], "ζ = 1/4*": [20, 21, 38, 54, 58, 73, 79, 81, 83, 85, 91, 97, 105, 113, 119, 125, 151, 163, 164, 167, 168, 183, 184, 188, 191, 192, 194, 199, 210, 215, 220, 222, 226, 231, 236, 238, 242, 244, 252, 273, 279, 281, 291, 296, 322, 330, 348, 353, 587, 588, 596, 600, 727, 729, 917, 918, 1223, 1225, 1271, 1294], "ζ = 1/2": [38, 38, 41, 42, 71, 73, 77, 82, 82, 83, 86, 90, 100, 114, 120, 122, 155, 162, 163, 168, 169, 182, 183, 188, 191, 193, 196, 197, 209, 217, 218, 223, 224, 232, 235, 237, 242, 246, 254, 271, 279, 280, 292, 297, 322, 330, 348, 352, 587, 588, 596, 600, 727, 729, 917, 918, 1224, 1225, 1271, 1294]}}, "density_of_states": {"bin_width_cm-1": 100, "percent_of_modes": [16, 30, 28, 7, 0, 4, 2, 3, 0, 3, 0, 0, 7, 0]}, "mean_frequency_cm-1": 325, "mean_frequency_by_element_cm-1": {"La": 120, "B": 885, "O": 456, "S": 214}, "debye_temperature_of_the_mean_frequency_K": 624, "widest_gap_cm-1": 295, "branch_groups": [{"branches": 48, "range_cm-1": [0, 356], "kinetic_energy_percent": {"La": 37, "S": 37, "O": 23}}, {"branches": 4, "range_cm-1": [580, 609], "kinetic_energy_percent": {"O": 92}}, {"branches": 2, "range_cm-1": [722, 734], "kinetic_energy_percent": {"B": 76, "O": 23}}, {"branches": 2, "range_cm-1": [916, 921], "kinetic_energy_percent": {"O": 99}}, {"branches": 4, "range_cm-1": [1216, 1312], "kinetic_energy_percent": {"B": 75, "O": 25}}], "zero_point_energy_meV_per_atom": 60.5, "vibrational_free_energy_meV_per_atom": {"50 K": 60, "100 K": 58, "200 K": 44, "298 K": 21, "600 K": -86, "1000 K": -282}, "vibrational_entropy_J_per_K_mol_atoms": {"50 K": 2.3, "100 K": 8.0, "200 K": 18.3, "298 K": 25.8, "600 K": 41.0, "1000 K": 53.0}, "isochoric_heat_capacity_J_per_K_mol_atoms": {"50 K": 4.9, "100 K": 11.7, "200 K": 17.6, "298 K": 20.1, "600 K": 23.0, "1000 K": 24.1}, "isochoric_specific_heat_at_298_K_J_per_g_K": 0.351, "mean_on_site_force_constant_N_per_m": {"La": 144, "B": 601, "O": 287, "S": 92}, "rms_displacement_along_one_axis_at_298_K_Å": {"La": 0.081, "B": 0.084, "O": 0.101, "S": 0.09}, "rms_displacement_along_one_axis_at_0_K_Å": {"La": 0.035, "B": 0.054, "O": 0.061, "S": 0.052}, "rms_displacement_by_axis_at_298_K_Å": {"La": {"a": 0.079, "b": 0.081, "c": 0.082}, "B": {"a": 0.084, "b": 0.082, "c": 0.086}, "O": {"a": 0.097, "b": 0.108, "c": 0.098}, "S": {"a": 0.092, "b": 0.089, "c": 0.088}}}, "ground_state": {"method": "r²SCAN", "program": "dft", "energy_above_hull_meV_per_atom": 0, "magnetic_order": "none"}, "notes_on_the_results": {"notes": ["The zone's boundary is listed only where a wave doubles the cell. The softest mode there has 74% of its kinetic energy on La, 12% on O and 10% on S."]}, "run_times": {"this_property": ["r²SCAN single point, 271 runs: from 11 s (20 atoms, 64 k-points) to 51 s (40 atoms, 32 k-points) on 16 vCPUs, summing to 1.9 h.", "r²SCAN DFPT permittivity and Born charges with their ground state (20 atoms, 40 k-points, further k-points of its own for the field's response): 45 s on 16 vCPUs (AMD EPYC).", "phonopy, phonon spectrum and thermal properties from given force constants (20 atoms): 7 s on 4 vCPUs (AMD EPYC).", "phonopy, phonon density of states from given force constants (20 atoms): 4 s on 4 vCPUs (AMD EPYC).", "phonopy, phonon dispersion from given force constants (20 atoms): 2 s on 4 vCPUs (AMD EPYC).", "Together these used 31 vCPU-hours."]}}